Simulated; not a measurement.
{"series": "Ordered monolayers: R = pentafluorophenyl; α-cristobalite SiO₂(101) with 4.9 single silanols per nm²; 2.45 molecules per nm²", "what_changes": "the head", "about": "These values are gathered from the members' own records, and the series may have further members that aren't given here. A pair of members is compared in the methods that have both. The methods disagree on it if two put it in opposite orders, each by more than any stated margin, and it's otherwise too close to tell if one is within that margin. Signs are counted likewise. A percentage is null where the mean size is within the margin. Agreement between methods doesn't show that they're right.", "quantities": [{"quantity": "the energy of the equation, per molecule, in eV", "methods_and_checks": ["Plane-wave PAW DFT in VASP 6.6.1, at 0 K with no vibrations. rev-vdW-DF2 relaxed the structures, and r²SCAN+rVV10, optB88-vdW and BEEF-vdW are single points on those. These calculations missed our marks against measured monolayers, as their changes of work function are off by 69 to 87%, mostly too negative, and their energies are unchecked. A second, harder search of 55 random layers found a packing over 0.1 eV lower for 3 of them, by up to 0.3 eV (16%). It moved their changes of work function, which depend strongly on the packing, by about 0.14 eV (12%) on average, and by up to 1.6 eV."], "members": [{"member": "O–H* + R–Si(OH)₃ → O–Si(OH)₂R* + H₂O", "rev-vdW-DF2": -1.04, "r²SCAN+rVV10": -1.15, "optB88-vdW": -1.33, "BEEF-vdW": -0.98}, {"member": "O–H* + R–SiMe₂(NMe₂) → O–SiMe₂R* + HNMe₂", "rev-vdW-DF2": -0.97, "r²SCAN+rVV10": -1.12, "optB88-vdW": -1.27, "BEEF-vdW": -0.96}], "agreement": {"margin": 0.1, "all methods": {"on_each_member's_sign": {"agree": 2, "disagree": 0}, "on_each_pair's_order": {"agree": 0, "disagree": 0, "too_close_to_tell": 1}}, "r²SCAN+rVV10 against rev-vdW-DF2": {"on_each_member's_sign": {"agree": 2, "disagree": 0}, "on_each_pair's_order": {"agree": 0, "disagree": 0, "too_close_to_tell": 1}, "mean_difference": -0.13, "mean_absolute_difference_as_percent_of_the_mean_size": 12.9, "mean_absolute_difference_in_changes_between_members_as_percent_of_their_mean_size": null}, "optB88-vdW against rev-vdW-DF2": {"on_each_member's_sign": {"agree": 2, "disagree": 0}, "on_each_pair's_order": {"agree": 0, "disagree": 0, "too_close_to_tell": 1}, "mean_difference": -0.295, "mean_absolute_difference_as_percent_of_the_mean_size": 29.4, "mean_absolute_difference_in_changes_between_members_as_percent_of_their_mean_size": null}, "BEEF-vdW against rev-vdW-DF2": {"on_each_member's_sign": {"agree": 2, "disagree": 0}, "on_each_pair's_order": {"agree": 0, "disagree": 0, "too_close_to_tell": 1}, "mean_difference": 0.035, "mean_absolute_difference_as_percent_of_the_mean_size": 3.5, "mean_absolute_difference_in_changes_between_members_as_percent_of_their_mean_size": null}}}, {"quantity": "the change of work function, in eV", "methods_and_checks": ["Plane-wave PAW DFT in VASP 6.6.1, at 0 K with no vibrations. rev-vdW-DF2 relaxed the structures, and r²SCAN+rVV10, optB88-vdW and BEEF-vdW are single points on those. These calculations missed our marks against measured monolayers, as their changes of work function are off by 69 to 87%, mostly too negative, and their energies are unchecked. A second, harder search of 55 random layers found a packing over 0.1 eV lower for 3 of them, by up to 0.3 eV (16%). It moved their changes of work function, which depend strongly on the packing, by about 0.14 eV (12%) on average, and by up to 1.6 eV."], "members": [{"member": "O–H* + R–Si(OH)₃ → O–Si(OH)₂R* + H₂O", "rev-vdW-DF2": 0.63, "r²SCAN+rVV10": 0.63, "optB88-vdW": 0.63, "BEEF-vdW": 0.62}, {"member": "O–H* + R–SiMe₂(NMe₂) → O–SiMe₂R* + HNMe₂", "rev-vdW-DF2": 0.2, "r²SCAN+rVV10": 0.19, "optB88-vdW": 0.2, "BEEF-vdW": 0.22}], "agreement": {"margin": 0.3, "all methods": {"on_each_member's_sign": {"agree": 1, "disagree": 0, "too_close_to_tell": 1}, "on_each_pair's_order": {"agree": 1, "disagree": 0}}, "r²SCAN+rVV10 against rev-vdW-DF2": {"on_each_member's_sign": {"agree": 1, "disagree": 0, "too_close_to_tell": 1}, "on_each_pair's_order": {"agree": 1, "disagree": 0}, "mean_difference": -0.005, "mean_absolute_difference_as_percent_of_the_mean_size": 1.2, "mean_absolute_difference_in_changes_between_members_as_percent_of_their_mean_size": 2.3}, "optB88-vdW against rev-vdW-DF2": {"on_each_member's_sign": {"agree": 1, "disagree": 0, "too_close_to_tell": 1}, "on_each_pair's_order": {"agree": 1, "disagree": 0}, "mean_difference": 0.0, "mean_absolute_difference_as_percent_of_the_mean_size": 0.0, "mean_absolute_difference_in_changes_between_members_as_percent_of_their_mean_size": 0.0}, "BEEF-vdW against rev-vdW-DF2": {"on_each_member's_sign": {"agree": 1, "disagree": 0, "too_close_to_tell": 1}, "on_each_pair's_order": {"agree": 1, "disagree": 0}, "mean_difference": 0.005, "mean_absolute_difference_as_percent_of_the_mean_size": 3.6, "mean_absolute_difference_in_changes_between_members_as_percent_of_their_mean_size": 7.0}}}]}